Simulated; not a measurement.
{"reaction": "Ru(CH3)Cp(CO)2 + H → Ru(CH2)Cp(CO)2 + H2", "what": "Abstraction in the gas: H takes H from C.", "abbreviations": {"Cp": "cyclopentadienyl, C5H5"}, "about": "One reaction of two uncharged molecules in the gas. The first is a precursor for atomic layer or chemical vapour deposition, a fragment of one or the product of its earlier exchanges, and the other a co-reactant, etchant, by-product or radical that it may meet. Such reactions run where doses overlap, and are only analogues of those on a surface. The reaction was listed by rule, so the same pair may react faster in another way, and its molecules may never have been made. Each is taken as a monomer, though some, such as BH3 and many of Al's, dimerise. Formulas show which atoms are joined, and no multiple bonds.", "method": {"program": "PySCF 2.15.1, in Gaussian basis sets with density fitting. Elements beyond Kr have scalar-relativistic core potentials, and lighter ones no relativity.", "search": "The learned potential OrbMol-v2 searched each molecule's shapes, conformers and spins. It sought the path from random guesses with the bonds half made, and by drawing the free molecules together, and followed each saddle down on both sides. Isomers of one complex are taken to interconvert freely.", "structures": "The lowest few forms of each molecule and the lowest path's saddles were relaxed in ωB97X-D3(BJ), in def2-TZVP with def2-SVP on C and H. So were that path's intermediates, and the reactants' complex and the deepest one where the potential binds them by over 34 kJ/mol, in one whole spin. That functional also gave the harmonic vibrations (by finite differences), the dipoles, the Mayer bond orders and the Hirshfeld charges, whose free atoms are spherical, spin-restricted Hartree–Fock ones.", "energies": "Single points on those structures in def2-TZVPD, with no counterpoise correction. ωB97M-V is the main method, and each molecule has the spin that is lowest in it. Open shells are unrestricted, and so is a singlet saddle, pair's complex or molecule with a partly filled d shell, where ωB97X-D3(BJ) finds that lower. Those states were tested for stability only in that functional, from which the others start. The d⁰ molecules of Cr, Ru and Os were tested too, unless a doubt says otherwise, but are taken as open shells only where all four functionals prefer that by 8 kJ/mol or more, since exact exchange favours it. Other singlet molecules are restricted and untested. r²SCAN has no exact exchange, and usually puts barriers too low. Spin–orbit coupling is left out, but for the levels of free O, OH and halogen atoms, which are from separate first-order PBE0 runs in our DFT code.", "thermal_terms": "Ideal gases at 1 bar, of rigid rotors with unscaled harmonic vibrations, each in one conformer. The entropy of modes under about 100 cm⁻¹ is damped by Grimme's formula. All the methods share these terms.", "rates": "Transition-state theory from the free reactants over each saddle, with Eckart's tunnelling. That is in series with their meeting, as hard spheres 5 Å across, and with the products' parting, by detailed balance with such a meeting (or for a single product, with its falling apart at kT/h). They're forward rates, in the limit of high pressure, with any complex in a steady state. An error of 10 kJ/mol changes one eightfold at 300 °C. The shared entropies' error can be tenfold too, and isn't in the spread."}, "known_errors": ["Against measurements on small molecules, ωB97M-V missed three of our five marks. Its reaction enthalpies are off by 7 kJ/mol on average (8%) in 27 cases with no transition metal, which passed, and by 20 (24%) in 14 with one, which missed. Its 16 rates of abstraction are off threefold on average, which passed. Its 12 other rates are off twentyfold, and their changes between like cases by 106%, which missed. The worst are its only two of transition metals: Ti(NMe2)4 with NH3 is ten million times too slow, for no known reason, and Fe(CO)4 with H2, which changes spin, 20,000 times too fast. Its 20 activation energies are off by 7 kJ/mol (42%), which missed. In that order CCSD(T), which lacks that Ti case, is off by 6%, 16%, elevenfold, eightfold and 21%. Four more cases have no calculated rate. Nearly all the rates are of silanes and germanes, and none is of Mo, W, Ru, Rh or Ir, nor of an exchange between centres, a silylation, an addition to an oxo or a transfer of O.", "In 47 random cases with a rate, most of them small, a separate search from other random starts gave one over ten times higher in 1 (2%), by 300,000 times, and over ten times lower in 2.", "DFT refines only the potential's lowest saddle for a stage, unless that fails. "], "molecules": {"Ru(CH3)Cp(CO)2": {"spin": "singlet", "reacting_bonds": ["C–H 1.10 Å, order 0.96"], "charges_e": ["Ru +0.33", "C -0.25"], "dipole_D": 3.07, "symmetry_number": 1}, "H": {"spin": "doublet", "dipole_D": 0.0, "symmetry_number": 1}, "Ru(CH2)Cp(CO)2": {"spin": "doublet", "charges_e": ["Ru +0.33"], "dipole_D": 3.18, "symmetry_number": 1}, "H2": {"spin": "singlet", "reacting_bonds": ["H–H 0.76 Å, order 1.00"], "dipole_D": 0.0, "symmetry_number": 2}}, "reaction_enthalpy_at_298_K_kJ_mol": {"ωB97M-V": -15.3, "PW6B95-D3(BJ)": -17.8, "PBE0-D3(BJ)": -12.6, "r²SCAN-D4": -31.8, "range": "19.2 kJ/mol, 99% of their mean size", "signs": "agree"}, "of_which_zero_point_kJ_mol": -11.0, "reaction_entropy_at_298_K_J_mol_K": 32.2, "ωB97M-V_reaction_free_energy_at_1_bar_kJ_mol": {"100 °C": -27.3, "200 °C": -30.8, "300 °C": -34.3, "400 °C": -38.0}, "paths": [{"whole_spin": "doublet", "tries": 224, "path": "The lowest found. A lower one may exist.", "stages": [{"saddle_between": "the reactants' complex and the products' complex, by descents on the potential, whose saddle is like this one", "imaginary_mode_cm-1": "1386i", "enthalpy_over_the_free_reactants_at_298_K_kJ_mol": {"ωB97M-V": 24.1, "PW6B95-D3(BJ)": 16.8, "PBE0-D3(BJ)": 12.5, "r²SCAN-D4": -3.2, "range": "27.3 kJ/mol, 193% of their mean size", "signs": "differ"}, "of_which_zero_point_kJ_mol": -5.5, "entropy_at_298_K_J_mol_K": -91.9, "parting": ["C–H 1.36 Å, order 0.48"], "forming": ["H–H 0.95 Å, order 0.48"], "charge_on_the_first_reactants_atoms_e": 0.06, "spin_on_them": 0.6, "structure_Å": "Ru 0.00 0.00 0.00; C -1.40 -0.96 -1.20; H -1.68 -1.97 -0.87; H -2.57 -0.28 -1.05; H -1.29 -0.94 -2.30; C -1.17 1.06 1.60; H -1.92 1.82 1.39; C 0.23 1.28 1.84; H 0.74 2.25 1.84; C 0.84 0.02 2.09; H 1.89 -0.15 2.32; C -0.19 -0.99 2.01; H -0.05 -2.06 2.18; C -1.42 -0.33 1.73; H -2.38 -0.82 1.58; C 1.29 -1.05 -0.85; O 2.07 -1.71 -1.36; C 0.11 1.32 -1.32; O 0.16 2.14 -2.11; H -3.42 0.14 -0.95"}], "lowest_complexes_found": [{"what": "the reactants' complex", "enthalpy_over_the_free_reactants_at_298_K_kJ_mol": {"ωB97M-V": 0.9, "PW6B95-D3(BJ)": -0.5, "PBE0-D3(BJ)": -0.5, "r²SCAN-D4": -0.7, "range": "1.6 kJ/mol, of values near zero", "signs": "too near zero to tell"}, "entropy_at_298_K_J_mol_K": -65.1, "parting": ["C–H 1.10 Å, order 0.97"], "forming": ["H–H 3.18 Å, order 0.00"], "charge_on_the_first_reactants_atoms_e": -0.01, "spin_on_them": 0.02}]}], "rates": {"°C": [100, 200, 300, 400], "log10_rate_constant_cm3_per_molecule_and_s": {"ωB97M-V": [-14.0, -13.4, -12.9, -12.5], "PW6B95-D3(BJ)": [-13.0, -12.6, -12.2, -11.9], "PBE0-D3(BJ)": [-12.5, -12.1, -11.8, -11.6], "r²SCAN-D4": [-10.8, -10.7, -10.7, -10.6], "range": [3.2, 2.7, 2.2, 1.9]}, "ωB97M-V_log10_chance_per_collision": [-5.4, -4.8, -4.3, -4.0], "ωB97M-V_limited_at_300_°C_by": "a saddle", "ωB97M-V_tunnelling_factor_at_the_highest_saddle": [3.6, 2.2, 1.7, 1.5]}, "run_times": ["search over shapes, conformers and spins, with the learned potential OrbMol-v2, 3 runs (2 to 19 atoms): 12 to 166 s each on 4 vCPUs (AMD EPYC, Intel Xeon).", "ωB97X-D3(BJ) relaxations and vibrations, and single points in four functionals, in PySCF, 2 runs (18 to 19 atoms): 2,323 to 2,860 s each on 8 vCPUs (AMD EPYC, Intel Xeon).", "ωB97X-D3(BJ) relaxations and vibrations, and single points in four functionals, in PySCF, 2 runs (1 to 2 atoms): 3 to 8 s each on 4 vCPUs (AMD EPYC).", "search for a reaction's path, with the learned potential OrbMol-v2, 2 runs (20 atoms): 439 to 551 s each on 16 vCPUs (AMD EPYC, Intel Xeon).", "ωB97X-D3(BJ) saddle search and vibrations, and single points in four functionals, in PySCF (20 atoms): 3,124 s on 8 vCPUs (AMD EPYC).", "ωB97X-D3(BJ) relaxation of a complex, its vibrations, and single points in four functionals, in PySCF (20 atoms): 3,800 s on 8 vCPUs (AMD EPYC)."]}